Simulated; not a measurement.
{"material": "I4₁/a BaWO₄(101) on P3₁21 BaZnO₂(10-10)", "family": "junctions of semiconductors and insulators", "design": {"substrate": "BaZnO2", "film": "BaWO4", "fit": 1}, "method": "One abrupt interface between two stoichiometric slabs in vacuum, at 0 K, with the film strained to the substrate. Indices are on the axes of each space group's standard setting. Each crystal was relaxed beforehand in r²SCAN+rVV10 in VASP. The learned potential PET-MAD ranked its faces and endings, and with D3 chose the arrangement, and but for magnetic metals and some other magnets set the film's thinning and inner displacements and each slab's far face, which DFT holds as they are. r²SCAN+rVV10 in our DFT code (PAW, 480 eV, dipole correction) relaxed up to 6 Å on each side of the interface, and the same atoms of each slab alone, for up to three pairs of endings. The values are those of the pair with the highest work of separation less the cost of its two cuts, which is the potential's less what the bare slabs gain in DFT. Band edges are those of the unstrained bulk crystals in HSE06, plus any spin–orbit shift from r²SCAN in VASP, lined up by the atoms' potentials in each slab's middle, and followed to the interface along any field there.", "check_against_measurements": {"summary": "The valence offsets were compared with published measurements on 103 pairs, whatever face was measured, and the conduction offsets on 40, many of them derived from measured gaps. They were 0.91 and 0.93 eV off (root mean square). Half of the valence offsets were within 0.38 eV, but 19 missed by over 1 eV, and the worst by 3.9 eV. Sorted afterwards, those with a face that is said to be made neutral by a partly filled plane, or with a warning of a field, did no better than predicting no change, and those with a gap of over 6 eV were about 1.2 eV off. The work and the dipole are unchecked. About a fifth of the library was added after this comparison: most of its magnets, ordered alloys and semimetals, every crystal of over 24 atoms, and those with Pr, Nd or a noble gas.", "properties": {"valence offset": {"bar": "missed, with a mean error in a change of 0.92 eV, against a bar of 0.35 and 1.76 for predicting no change", "least_change_taken_as_resolved": "0.95 eV"}, "conduction offset": {"bar": "missed, with a mean error in a change of 0.70 eV, against a bar of 0.35 and 1.42 for predicting no change", "least_change_taken_as_resolved": "0.95 eV"}}}, "known_limit": "Our DFT code often warns that a k-mesh, which is shifted off Γ, lacks the crystal's symmetry. For 107 bulk crystals with that warning, the HSE06 gaps were within 0.1 eV of VASP's. Its effect on the slabs is untested.", "warnings": ["Nothing tests how far the two crystals would react in time, or whether this interface could be grown. Other faces, endings or oxygen contents can give very different values."], "substrate": {"formula": "BaZnO2", "space_group": "P3_121", "lattice_lengths_A": [5.863, 5.863, 6.701], "face": "(10-10)", "cells_in_the_ending": 1, "outer_planes_before_relaxing": "ZnO, ZnO at 0.8 Å, BaO at 1.3 Å, O at 2.3 Å", "on_the_relaxed_bare_face": "each element's outermost atom lies at a depth of 0.0 Å for O, 0.3 Å for Zn and 1.1 Å for Ba", "hse06_gap_eV": 3.98, "r2scan_rvv10_gap_without_spin_orbit_coupling_eV": 2.82, "spin_orbit_coupling_included": true, "bare_ionisation_energy_eV": 6.23, "bare_electron_affinity_eV": 2.25}, "film": {"formula": "BaWO4", "space_group": "I4_1/a", "lattice_lengths_A": [5.609, 5.609, 12.56], "face": "(101)", "cells_in_the_ending": 1, "outer_planes_before_relaxing": "BaO, O at 0.5 Å, O at 1.0 Å, WO at 1.4 Å", "on_the_relaxed_bare_face": "each element's outermost atom lies at a depth of 0.0 Å for O, 0.2 Å for Ba and 1.1 Å for W", "note": "The lattice lengths are the unstrained crystal's, and the bare levels the strained film's.", "hse06_gap_eV": 6.22, "r2scan_rvv10_gap_without_spin_orbit_coupling_eV": 5.19, "spin_orbit_coupling_included": true, "bare_ionisation_energy_eV": 6.68, "bare_electron_affinity_eV": 0.47}, "fit": "2 cells of BaWO₄(101) on 2 of BaZnO₂(10-10), with [010] along [1-210], in 78.6 Å² and 192 atoms; the film is strained by +4.5% and −2.6% in the plane and −1.1% along its normal", "values": {"valence_offset_eV": -2.11, "conduction_offset_eV": 0.12, "work_of_separation_J_per_m2": 0.97, "shortest_distance_across_A": 2.04, "interface_dipole_eV": -1.65, "alignment": "between types I and II, as the two conduction edges are nearly level"}, "standard_errors": {}, "definitions": {"valence_offset_eV": "The film's valence edge less the substrate's.", "conduction_offset_eV": "The film's conduction edge less the substrate's.", "work_of_separation_J_per_m2": "The energy to part the interface into two relaxed slabs, with the film still strained.", "shortest_distance_across_A": "The shortest distance between an atom of the substrate and one of the film.", "interface_dipole_eV": "How far joining raises the film's levels against the substrate's, from where a common vacuum level puts them."}, "search": ["the learned potential PET-MAD, with D3's dispersion, relaxed 96 placings of 3 pairs of endings, and has a work of separation of 1.05 J/m² for this one", "BaZnO₂ ends, before relaxing and in one cell of its face, in ZnO, ZnO at 0.8 Å, BaO at 1.3 Å, O at 2.3 Å", "BaWO₄ ends, before relaxing and in one cell of its face, in BaO, O at 0.5 Å, O at 1.0 Å, WO at 1.4 Å"], "other_endings": ["in the same DFT with BaZnO₂ ending in BaO, O at 1.1 Å, BaZn at 1.8 Å, O at 2.4 Å, which ranks 0.18 J/m² behind: valence offset −1.92 eV, conduction offset +0.32 eV, dipole +0.64 eV and work of separation 0.79 J/m², with a bare ionisation energy of 4.13 eV for BaZnO₂ and Ba–O nearest across (its joined cell's furthest atom, of O, moved 1.03 Å)", "in the same DFT with BaZnO₂ ending in O, BaZn at 0.6 Å, O at 1.3 Å, BaO at 2.3 Å, which ranks 0.19 J/m² behind: valence offset −2.56 eV, conduction offset −0.33 eV, dipole −1.24 eV and work of separation 0.82 J/m², with a bare ionisation energy of 5.36 eV for BaZnO₂ and Ba–O nearest across (its joined cell's furthest atom, of Ba, moved 1.73 Å; less sure, for a rearranged joined cell and the start of a reaction or of mixing)"], "bonding": "shortest distance across 2.04 Å (O–Zn, the film's atom first); contacts within 1.17 times their covalent radii and 0.7 Å of both atoms' shortest: O–Zn 2.5 per nm² at 2.04–2.07 Å, Ba–O 5.1 per nm² at 2.58–2.76 Å, O–Ba 3.8 per nm² at 2.79–3.09 Å, Ba–Zn 1.3 per nm² at 3.06 Å", "structure": {"cell_A": [[5.863, 0.0, 0.0], [0.0, 13.402, 0.0], [0.0, 0.0, 53.76]], "symbols": "Ba O O Ba Zn O O Ba Zn O O Zn Ba O O Ba Zn O O Ba Zn O O Zn Ba O O Ba Zn O O Ba Zn O O Zn Ba O O Ba Zn O O Ba Zn O O Zn Ba O O Ba Zn O O Ba Zn O O Zn Ba O O Ba Zn O O Ba Zn O O Zn Ba O O Ba Zn O O Ba Zn O O Zn Ba O O Ba Zn O O Ba Zn O O Zn Ba O O O W O O W O O O Ba Ba O O O W O O W O O O Ba Ba O O O W O O W O O O Ba Ba O O O W O O W O O O Ba Ba O O O W O O W O O O Ba Ba O O O W O O W O O O Ba Ba O O O W O O W O O O Ba Ba O O O W O O W O O O Ba", "substrate_atoms": 96, "positions_from_the_learned_potential_A": [[0.97, 12.98, 6.92], [4.53, 6.71, 7.4], [2.1, 4.28, 7.9], [3.74, 2.22, 8.55], [3.48, 5.58, 8.5], [2.03, 0.32, 9.12], [4.24, 4.76, 10.09], [1.03, 4.46, 10.3], [1.18, 1.11, 10.64], [5.34, 1.98, 10.67], [2.44, 2.49, 11.44], [4.15, 3.36, 11.5], [3.94, 0.01, 11.86], [1.31, 6.44, 12.11], [5.04, 4.19, 12.99], [0.9, 2.23, 13.62], [0.5, 5.58, 13.62], [5.04, 0.28, 14.25], [1.33, 4.75, 15.13], [3.94, 4.47, 15.37], [4.15, 1.12, 15.72], [2.42, 1.96, 15.76], [5.35, 2.51, 16.55], [1.22, 3.35, 16.59], [1.01, 0.0, 16.94], [4.26, 6.42, 17.18], [2.11, 4.19, 18.06], [3.84, 2.23, 18.69], [3.43, 5.58, 18.69], [2.11, 0.28, 19.33], [4.26, 4.75, 20.21], [1.01, 4.47, 20.45], [1.22, 1.12, 20.8], [5.35, 1.96, 20.84], [2.44, 2.52, 21.61], [4.17, 3.34, 21.71], [3.89, 13.36, 21.96], [1.26, 6.44, 22.31], [5.04, 4.2, 23.19], [0.93, 2.17, 23.83], [0.46, 5.6, 23.87], [4.88, 0.25, 24.29], [1.28, 5.03, 25.48], [3.89, 4.85, 25.68], [4.04, 1.56, 25.22], [2.54, 2.35, 25.88], [5.31, 2.63, 26.19], [1.07, 3.49, 26.64], [0.97, 6.28, 6.92], [4.53, 0.01, 7.4], [2.1, 10.98, 7.9], [3.74, 8.92, 8.55], [3.48, 12.28, 8.5], [2.03, 7.03, 9.12], [4.24, 11.46, 10.09], [1.03, 11.16, 10.3], [1.18, 7.82, 10.64], [5.34, 8.68, 10.67], [2.44, 9.19, 11.44], [4.15, 10.06, 11.5], [3.94, 6.71, 11.86], [1.31, 13.14, 12.11], [5.04, 10.89, 12.99], [0.9, 8.93, 13.62], [0.5, 12.29, 13.62], [5.04, 6.98, 14.25], [1.33, 11.45, 15.13], [3.94, 11.17, 15.37], [4.15, 7.82, 15.72], [2.42, 8.66, 15.76], [5.35, 9.21, 16.55], [1.22, 10.05, 16.59], [1.01, 6.7, 16.94], [4.26, 13.12, 17.18], [2.11, 10.89, 18.06], [3.84, 8.93, 18.69], [3.43, 12.29, 18.69], [2.11, 6.98, 19.33], [4.26, 11.45, 20.21], [1.01, 11.17, 20.45], [1.22, 7.82, 20.8], [5.35, 8.66, 20.84], [2.47, 9.2, 21.55], [4.18, 10.05, 21.72], [3.94, 6.68, 21.99], [1.26, 13.14, 22.18], [5.16, 10.86, 23.15], [0.99, 8.85, 23.73], [0.49, 12.31, 23.72], [4.86, 7.02, 24.39], [1.71, 12.06, 25.13], [4.13, 11.61, 25.95], [4.19, 8.36, 25.5], [2.59, 9.19, 25.82], [5.63, 9.49, 26.08], [1.28, 10.63, 26.21], [4.08, 6.78, 46.7], [5.25, 2.06, 46.84], [3.51, 4.32, 46.5], [0.48, 5.43, 45.95], [4.12, 2.85, 45.73], [5.65, 8.45, 45.45], [2.51, 6.9, 44.59], [1.17, 5.73, 44.36], [4.89, 3.24, 44.16], [1.92, 4.28, 43.62], [5.71, 6.3, 43.29], [4.09, 8.51, 43.09], [4.06, 4.58, 41.83], [2.46, 6.79, 41.65], [3.32, 2.04, 41.35], [0.39, 3.12, 40.89], [1.15, 7.34, 40.57], [5.67, 6.18, 40.3], [2.45, 4.66, 39.57], [1.12, 3.5, 39.3], [1.88, 7.73, 38.99], [1.88, 2.1, 38.53], [5.66, 4.05, 38.22], [4.07, 6.27, 38.04], [4.06, 2.35, 36.77], [2.46, 4.56, 36.59], [0.38, 6.51, 36.29], [3.32, 7.59, 35.82], [1.15, 5.11, 35.51], [5.67, 3.96, 35.24], [2.45, 2.43, 34.5], [4.05, 7.98, 34.24], [1.88, 5.5, 33.92], [4.82, 6.57, 33.46], [5.66, 1.82, 33.15], [4.07, 4.04, 32.97], [1.13, 6.88, 31.8], [2.53, 2.4, 31.17], [0.35, 4.34, 31.23], [3.11, 5.38, 30.65], [1.08, 3.0, 30.33], [2.88, 8.24, 30.09], [5.5, 6.86, 29.6], [4.08, 5.85, 29.22], [1.58, 3.4, 28.64], [4.72, 4.36, 28.53], [3.24, 6.53, 27.8], [1.16, 8.16, 27.89], [1.15, 0.08, 46.7], [2.32, 8.76, 46.84], [0.58, 11.02, 46.5], [3.41, 12.13, 45.95], [1.19, 9.55, 45.73], [2.72, 1.75, 45.45], [5.44, 0.2, 44.59], [4.1, 12.43, 44.36], [1.96, 9.94, 44.16], [4.85, 10.98, 43.62], [2.78, 13.0, 43.29], [1.16, 1.81, 43.09], [1.13, 11.28, 41.83], [5.39, 0.09, 41.65], [0.38, 8.74, 41.35], [3.32, 9.82, 40.89], [4.08, 0.64, 40.57], [2.74, 12.88, 40.3], [5.38, 11.36, 39.57], [4.05, 10.2, 39.3], [4.81, 1.03, 38.99], [4.82, 8.8, 38.53], [2.73, 10.75, 38.22], [1.14, 12.97, 38.04], [1.13, 9.05, 36.77], [5.39, 11.26, 36.59], [3.32, 13.21, 36.29], [0.39, 0.89, 35.82], [4.08, 11.81, 35.51], [2.74, 10.66, 35.24], [5.38, 9.13, 34.5], [1.12, 1.27, 34.24], [4.81, 12.2, 33.92], [1.88, 13.27, 33.46], [2.73, 8.52, 33.15], [1.14, 10.74, 32.97], [4.0, 0.05, 31.7], [5.36, 9.07, 31.54], [3.18, 10.96, 31.11], [0.26, 11.98, 30.7], [4.06, 9.56, 30.42], [5.7, 1.73, 30.25], [2.21, 0.06, 29.23], [0.89, 12.29, 29.06], [4.8, 10.02, 28.89], [1.62, 10.88, 28.19], [5.44, 12.96, 28.07], [3.92, 1.88, 28.25]], "relaxed_positions_A": [[0.97, 12.98, 6.92], [4.53, 6.71, 7.4], [2.1, 4.28, 7.9], [3.74, 2.22, 8.55], [3.48, 5.58, 8.5], [2.03, 0.32, 9.12], [4.24, 4.76, 10.09], [1.03, 4.46, 10.3], [1.18, 1.11, 10.64], [5.34, 1.98, 10.67], [2.44, 2.49, 11.44], [4.15, 3.36, 11.5], [3.94, 0.01, 11.86], [1.31, 6.44, 12.11], [5.04, 4.19, 12.99], [0.9, 2.23, 13.62], [0.5, 5.58, 13.62], [5.04, 0.28, 14.25], [1.33, 4.75, 15.13], [3.94, 4.47, 15.37], [4.15, 1.12, 15.72], [2.42, 1.96, 15.76], [5.35, 2.51, 16.55], [1.22, 3.35, 16.59], [1.01, 0.0, 16.94], [4.26, 6.42, 17.18], [2.11, 4.19, 18.06], [3.84, 2.23, 18.69], [3.43, 5.58, 18.69], [2.11, 0.28, 19.33], [4.26, 4.75, 20.21], [1.01, 4.47, 20.45], [1.22, 1.12, 20.8], [5.35, 1.96, 20.84], [2.44, 2.52, 21.62], [4.17, 3.35, 21.71], [3.9, 13.38, 21.92], [1.26, 6.44, 22.32], [5.04, 4.19, 23.21], [0.93, 2.16, 23.8], [0.47, 5.6, 23.88], [4.86, 0.26, 24.26], [1.24, 5.07, 25.54], [3.87, 4.84, 25.65], [4.03, 1.59, 25.17], [2.53, 2.38, 25.87], [5.3, 2.62, 26.2], [1.05, 3.49, 26.65], [0.97, 6.28, 6.92], [4.53, 0.01, 7.4], [2.1, 10.98, 7.9], [3.74, 8.92, 8.55], [3.48, 12.28, 8.5], [2.03, 7.03, 9.12], [4.24, 11.46, 10.09], [1.03, 11.16, 10.3], [1.18, 7.82, 10.64], [5.34, 8.68, 10.67], [2.44, 9.19, 11.44], [4.15, 10.06, 11.5], [3.94, 6.71, 11.86], [1.31, 13.14, 12.11], [5.04, 10.89, 12.99], [0.9, 8.93, 13.62], [0.5, 12.29, 13.62], [5.04, 6.98, 14.25], [1.33, 11.45, 15.13], [3.94, 11.17, 15.37], [4.15, 7.82, 15.72], [2.42, 8.66, 15.76], [5.35, 9.21, 16.55], [1.22, 10.05, 16.59], [1.01, 6.7, 16.94], [4.26, 13.12, 17.18], [2.11, 10.89, 18.06], [3.84, 8.93, 18.69], [3.43, 12.29, 18.69], [2.11, 6.98, 19.33], [4.26, 11.45, 20.21], [1.01, 11.17, 20.45], [1.22, 7.82, 20.8], [5.35, 8.66, 20.84], [2.47, 9.2, 21.56], [4.18, 10.06, 21.71], [3.94, 6.69, 21.97], [1.27, 13.14, 22.2], [5.12, 10.86, 23.18], [0.96, 8.86, 23.71], [0.49, 12.31, 23.72], [4.85, 7.01, 24.39], [1.67, 12.07, 25.17], [4.12, 11.6, 25.88], [4.17, 8.35, 25.49], [2.56, 9.16, 25.83], [5.61, 9.47, 26.09], [1.26, 10.61, 26.23], [4.04, 6.77, 46.67], [5.2, 2.05, 46.81], [3.46, 4.31, 46.48], [0.43, 5.42, 45.92], [4.07, 2.84, 45.7], [5.6, 8.44, 45.43], [2.47, 6.89, 44.56], [1.13, 5.72, 44.33], [4.85, 3.23, 44.13], [1.88, 4.27, 43.59], [5.66, 6.29, 43.27], [4.05, 8.5, 43.06], [4.01, 4.57, 41.81], [2.42, 6.78, 41.63], [3.27, 2.03, 41.32], [0.34, 3.11, 40.86], [1.1, 7.33, 40.54], [5.63, 6.17, 40.28], [2.41, 4.65, 39.54], [1.07, 3.49, 39.27], [1.83, 7.72, 38.96], [1.84, 2.09, 38.5], [5.62, 4.04, 38.19], [4.02, 6.26, 38.01], [4.01, 2.34, 36.74], [2.42, 4.55, 36.56], [0.34, 6.5, 36.26], [3.27, 7.58, 35.79], [1.1, 5.1, 35.48], [5.63, 3.95, 35.21], [2.41, 2.42, 34.47], [4.0, 7.97, 34.21], [1.83, 5.49, 33.9], [4.77, 6.56, 33.44], [5.62, 1.81, 33.13], [4.02, 4.03, 32.94], [1.09, 6.88, 31.76], [2.48, 2.38, 31.19], [0.31, 4.34, 31.23], [3.08, 5.37, 30.68], [1.04, 3.0, 30.32], [2.82, 8.24, 30.08], [5.45, 6.85, 29.58], [4.05, 5.8, 29.24], [1.58, 3.41, 28.65], [4.72, 4.3, 28.58], [3.19, 6.45, 27.82], [1.14, 8.1, 27.84], [1.1, 0.07, 46.67], [2.27, 8.75, 46.81], [0.53, 11.01, 46.48], [3.36, 12.12, 45.92], [1.14, 9.54, 45.7], [2.67, 1.74, 45.43], [5.4, 0.19, 44.56], [4.06, 12.42, 44.33], [1.92, 9.93, 44.13], [4.81, 10.97, 43.59], [2.73, 12.99, 43.27], [1.12, 1.8, 43.06], [1.08, 11.27, 41.81], [5.35, 0.08, 41.63], [0.34, 8.73, 41.32], [3.27, 9.81, 40.86], [4.03, 0.63, 40.54], [2.69, 12.88, 40.28], [5.34, 11.35, 39.54], [4.0, 10.19, 39.27], [4.77, 1.02, 38.96], [4.77, 8.79, 38.5], [2.68, 10.74, 38.19], [1.09, 12.96, 38.01], [1.08, 9.04, 36.74], [5.35, 11.25, 36.56], [3.27, 13.2, 36.26], [0.34, 0.88, 35.79], [4.03, 11.8, 35.48], [2.69, 10.65, 35.21], [5.34, 9.12, 34.47], [1.07, 1.26, 34.21], [4.77, 12.19, 33.9], [1.84, 13.26, 33.44], [2.68, 8.51, 33.13], [1.09, 10.73, 32.94], [3.95, 0.05, 31.64], [5.3, 9.05, 31.54], [3.12, 10.96, 31.13], [0.21, 11.98, 30.71], [4.0, 9.56, 30.42], [5.67, 1.73, 30.22], [2.2, 0.03, 29.25], [0.86, 12.27, 29.07], [4.73, 10.03, 28.9], [1.58, 10.84, 28.24], [5.44, 12.96, 28.06], [3.88, 1.85, 28.22]], "largest_force_eV_per_A": 0.072}, "run_times": ["structure search with the learned potential PET-MAD and D3 (192 atoms): 689 s on 16 vCPUs (AMD EPYC).", "r²SCAN+rVV10 potentials and edges of a bulk crystal in our DFT code, 2 runs (12 atoms): 6 to 10 s each on 16 vCPUs (AMD EPYC, Intel Xeon).", "HSE06 band edges of a bulk crystal in our DFT code, 2 runs (12 atoms): 13 to 25 s each on 16 vCPUs (AMD EPYC, Intel Xeon).", "r²SCAN+rVV10 relaxation of a slab in our DFT code, 7 runs (96 to 192 atoms): 89 to 1,094 s each on 16 vCPUs (AMD EPYC, Intel Xeon).", "r²SCAN+rVV10 single point of a slab in our DFT code, 7 runs (96 to 192 atoms): 64 to 356 s each on 16 vCPUs (Intel Xeon)."]}